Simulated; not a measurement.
{"formula": "MnZr4Te8", "space_group": "C2/m", "property": "altermagnetism and spin splitting", "method": {"name": "r²SCAN+rVV10", "program": "dft", "known_error": "Its classing of a given order agreed with a second analysis for all 137 antiferromagnets in our tests, so it is as sure as the calculated order and structure."}, "notes": ["The values leave out spin–orbit coupling.", "The remaining notes are on the crystal's structure and ground state.", "r²SCAN+rVV10 can give a metal moments that are too large, or that the real one lacks, and can choose the wrong order."], "structure": {"cell": {"a": 13.427, "b": 7.994, "c": 9.614, "beta": 134.07}, "sites": [["Mn", "2a", 0, 0, 0], ["Zr", "4h", 0, 0.2606, 0.5], ["Zr", "4i", 0.251, 0, 0.0073], ["Te", "4i", 0.049, 0, 0.3381], ["Te", "4i", 0.4504, 0, 0.669], ["Te", "8j", 0.2016, 0.2557, 0.1699]], "relaxed_in": "r²SCAN+rVV10", "starting_structure": "a guess, made by putting other elements into another crystal's structure, and relaxing or resizing it with learned potentials"}, "values": {"is_altermagnet": false, "largest_spin_moment_within_a_sphere_μB": 4.17}, "ground_state": {"method": "r²SCAN+rVV10", "program": "dft", "energy_above_hull_meV_per_atom": 0, "magnetic_order": "antiferromagnetic"}, "notes_on_the_results": {"notes": ["In the calculated order, spins are parallel out to 7.81 Å, and opposed in 2/3 of the Mn–Mn pairs at 7.99 Å and in all at 9.61 Å. The real crystal's pattern can be another.", "It isn't an altermagnet, since a translation takes one spin's atoms to the other's, which makes the two spins' bands the same at every k-point. None of the orders that were searched is one."]}}